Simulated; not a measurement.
{"material": "F-43m AlAs(110) on I-42d CdSiAs₂(110)", "family": "junctions of semiconductors and insulators", "design": {"substrate": "CdSiAs2", "film": "AlAs", "fit": 1}, "method": "One abrupt interface between two stoichiometric slabs in vacuum, at 0 K, with the film strained to the substrate. Indices are on the axes of each space group's standard setting. Each crystal was relaxed beforehand in r²SCAN+rVV10 in VASP. The learned potential PET-MAD ranked its faces and endings, and with D3 chose the arrangement, and but for magnetic metals and some other magnets set the film's thinning and inner displacements and each slab's far face, which DFT holds as they are. r²SCAN+rVV10 in our DFT code (PAW, 480 eV, dipole correction) relaxed up to 6 Å on each side of the interface, and the same atoms of each slab alone, for up to three pairs of endings. The values are those of the pair with the highest work of separation less the cost of its two cuts, which is the potential's less what the bare slabs gain in DFT. Band edges are those of the unstrained bulk crystals in HSE06, plus any spin–orbit shift from r²SCAN in VASP, lined up by the atoms' potentials in each slab's middle, and followed to the interface along any field there.", "check_against_measurements": {"summary": "The valence offsets were compared with published measurements on 103 pairs, whatever face was measured, and the conduction offsets on 40, many of them derived from measured gaps. They were 0.91 and 0.93 eV off (root mean square). Half of the valence offsets were within 0.38 eV, but 19 missed by over 1 eV, and the worst by 3.9 eV. Sorted afterwards, those with a face that is said to be made neutral by a partly filled plane, or with a warning of a field, did no better than predicting no change, and those with a gap of over 6 eV were about 1.2 eV off. The work and the dipole are unchecked. About a fifth of the library was added after this comparison: most of its magnets, ordered alloys and semimetals, every crystal of over 24 atoms, and those with Pr, Nd or a noble gas.", "properties": {"valence offset": {"bar": "missed, with a mean error in a change of 0.92 eV, against a bar of 0.35 and 1.76 for predicting no change", "least_change_taken_as_resolved": "0.95 eV"}, "conduction offset": {"bar": "missed, with a mean error in a change of 0.70 eV, against a bar of 0.35 and 1.42 for predicting no change", "least_change_taken_as_resolved": "0.95 eV"}}}, "known_limit": "Our DFT code often warns that a k-mesh, which is shifted off Γ, lacks the crystal's symmetry. For 107 bulk crystals with that warning, the HSE06 gaps were within 0.1 eV of VASP's. Its effect on the slabs is untested.", "warnings": ["Nothing tests how far the two crystals would react in time, or whether this interface could be grown. Other faces, endings or oxygen contents can give very different values."], "substrate": {"formula": "CdSiAs2", "space_group": "I-42d", "lattice_lengths_A": [5.9, 5.9, 10.918], "face": "(110)", "cells_in_the_ending": 1, "outer_planes_before_relaxing": "CdSiAs, As at 0.3 Å, CdSiAs at 2.2 Å, As at 2.4 Å", "on_the_relaxed_bare_face": "each element's outermost atom lies at a depth of 0.0 Å for As, 0.9 Å for Cd and 1.0 Å for Si", "hse06_gap_eV": 1.45, "r2scan_rvv10_gap_without_spin_orbit_coupling_eV": 1.13, "spin_orbit_coupling_included": true, "bare_ionisation_energy_eV": 5.32, "bare_electron_affinity_eV": 3.86}, "film": {"formula": "AlAs", "space_group": "F-43m", "lattice_lengths_A": [5.667, 5.667, 5.667], "face": "(110)", "cells_in_the_ending": 1, "outer_planes_before_relaxing": "AlAs, AlAs at 2.0 Å", "on_the_relaxed_bare_face": "each element's outermost atom lies at a depth of 0.0 Å for As and 0.7 Å for Al", "note": "The lattice lengths are the unstrained crystal's, and the bare levels the strained film's.", "hse06_gap_eV": 1.98, "r2scan_rvv10_gap_without_spin_orbit_coupling_eV": 1.76, "spin_orbit_coupling_included": true, "bare_ionisation_energy_eV": 5.76, "bare_electron_affinity_eV": 3.78}, "fit": "2 cells of AlAs(110) on 1 of CdSiAs₂(110), with [1-12] along [1-11], in 45.5 Å² and 80 atoms; the film is strained by +4.1% and −3.7% in the plane and +0.6% along its normal", "values": {"valence_offset_eV": -0.4, "conduction_offset_eV": 0.13, "work_of_separation_J_per_m2": 1.67, "shortest_distance_across_A": 2.4, "interface_dipole_eV": 0.04, "alignment": "between types I and II, as the two conduction edges are nearly level"}, "standard_errors": {}, "definitions": {"valence_offset_eV": "The film's valence edge less the substrate's.", "conduction_offset_eV": "The film's conduction edge less the substrate's.", "work_of_separation_J_per_m2": "The energy to part the interface into two relaxed slabs, with the film still strained.", "shortest_distance_across_A": "The shortest distance between an atom of the substrate and one of the film.", "interface_dipole_eV": "How far joining raises the film's levels against the substrate's, from where a common vacuum level puts them."}, "search": ["the learned potential PET-MAD, with D3's dispersion, relaxed 32 placings, and has a work of separation of 1.70 J/m² for this one", "CdSiAs₂ ends, before relaxing and in one cell of its face, in CdSiAs, As at 0.3 Å, CdSiAs at 2.2 Å, As at 2.4 Å", "AlAs ends, before relaxing and in one cell of its face, in AlAs, AlAs at 2.0 Å"], "other_endings": [], "bonding": "shortest distance across 2.40 Å (As–Si, the film's atom first); contacts within 1.17 times their covalent radii and 0.7 Å of both atoms' shortest: As–Si 2.2 per nm² at 2.40 Å, Al–As 4.4 per nm² at 2.41–2.51 Å, As–Cd 2.2 per nm² at 2.59 Å", "structure": {"cell_A": [[6.871, 0.0, 0.0], [-1.804, 6.629, 0.0], [0.0, 0.0, 53.76]], "symbols": "As Cd Si As As Cd Si As As Cd Si As As Cd Si As As Cd Si As As Cd Si As As Cd Si As As Cd Si As As Cd Si As As Cd Si As As Cd Si As Al As Al As Al As Al As Al As Al As Al As Al As Al As Al As Al As Al As Al As Al As Al As Al As Al As Al As", "substrate_atoms": 44, "positions_from_the_learned_potential_A": [[2.68, 6.02, 7.04], [2.22, 3.59, 7.93], [6.37, 0.14, 7.99], [-0.19, 2.44, 7.53], [-0.79, 5.72, 9.42], [1.73, 6.61, 9.5], [5.93, 3.35, 9.57], [3.7, 2.6, 9.83], [0.25, 2.64, 11.52], [0.02, 0.02, 11.71], [2.5, 3.31, 11.72], [2.62, 5.67, 11.85], [3.52, 2.35, 13.62], [-0.9, 3.31, 13.78], [3.44, -0.0, 13.78], [-0.62, 5.93, 13.95], [2.82, 5.93, 15.7], [2.53, 3.31, 15.87], [0.0, -0.0, 15.87], [0.08, 2.35, 16.04], [-0.82, 5.67, 17.79], [3.44, -0.0, 17.96], [-0.9, 3.31, 17.96], [3.72, 2.62, 18.12], [0.28, 2.62, 19.87], [0.0, -0.0, 20.04], [2.53, 3.31, 20.04], [2.61, 5.67, 20.21], [3.52, 2.35, 21.96], [-0.9, 3.31, 22.13], [3.44, -0.0, 22.13], [-0.62, 5.93, 22.3], [2.83, 5.92, 24.02], [2.54, 3.3, 24.23], [6.87, 0.01, 24.2], [0.07, 2.36, 24.41], [-0.8, 5.67, 26.08], [1.64, 6.61, 26.24], [5.93, 3.32, 26.32], [3.69, 2.6, 26.48], [0.26, 2.63, 28.28], [5.05, 6.61, 28.3], [2.55, 3.41, 28.39], [2.61, 5.72, 28.45], [5.59, 3.59, 46.06], [-0.89, 5.92, 46.72], [6.84, 0.01, 44.58], [0.17, 2.48, 44.47], [5.91, 3.34, 42.45], [-0.76, 5.82, 42.5], [6.83, 0.02, 40.46], [0.16, 2.49, 40.46], [5.92, 3.33, 38.44], [-0.74, 5.8, 38.44], [6.83, 0.02, 36.43], [0.16, 2.49, 36.43], [5.93, 3.33, 34.41], [-0.73, 5.79, 34.44], [6.84, 0.01, 32.45], [0.16, 2.47, 32.37], [-0.91, 3.39, 30.36], [-0.72, 5.8, 30.49], [3.05, 0.28, 46.06], [3.45, 2.6, 46.72], [2.5, 3.33, 44.58], [2.7, 5.8, 44.47], [3.38, 0.03, 42.45], [3.57, 2.51, 42.5], [2.49, 3.33, 40.46], [2.69, 5.8, 40.46], [3.39, 0.02, 38.44], [3.6, 2.49, 38.44], [2.49, 3.33, 36.43], [2.69, 5.8, 36.43], [3.39, 0.02, 34.43], [3.6, 2.49, 34.39], [2.48, 3.34, 32.38], [2.72, 5.81, 32.44], [1.56, 6.58, 30.44], [3.6, 2.46, 30.32]], "relaxed_positions_A": [[2.68, 6.02, 7.04], [2.22, 3.59, 7.93], [6.37, 0.14, 7.99], [-0.19, 2.44, 7.53], [-0.79, 5.72, 9.42], [1.73, 6.61, 9.5], [5.93, 3.35, 9.57], [3.7, 2.6, 9.83], [0.25, 2.64, 11.52], [0.02, 0.02, 11.71], [2.5, 3.31, 11.72], [2.62, 5.67, 11.85], [3.52, 2.35, 13.62], [-0.9, 3.31, 13.78], [3.44, 0.0, 13.78], [-0.62, 5.93, 13.95], [2.82, 5.93, 15.7], [2.53, 3.31, 15.87], [0.0, 0.0, 15.87], [0.08, 2.35, 16.04], [-0.82, 5.67, 17.79], [3.44, 0.0, 17.96], [-0.9, 3.31, 17.96], [3.72, 2.62, 18.12], [0.28, 2.62, 19.87], [0.0, 0.0, 20.04], [2.53, 3.31, 20.04], [2.61, 5.67, 20.21], [3.52, 2.35, 21.96], [-0.9, 3.31, 22.13], [3.44, 0.0, 22.13], [-0.62, 5.93, 22.3], [2.82, 5.92, 24.02], [2.53, 3.3, 24.22], [6.86, -0.0, 24.2], [0.07, 2.35, 24.41], [-0.81, 5.67, 26.09], [1.63, 6.62, 26.24], [5.93, 3.32, 26.33], [3.69, 2.6, 26.49], [0.26, 2.63, 28.28], [5.05, 6.61, 28.3], [2.55, 3.42, 28.4], [2.61, 5.72, 28.45], [5.59, 3.59, 46.08], [-0.88, 5.91, 46.74], [6.84, 0.01, 44.6], [0.17, 2.48, 44.49], [5.92, 3.34, 42.47], [-0.76, 5.82, 42.52], [6.83, 0.02, 40.48], [0.17, 2.49, 40.48], [5.93, 3.33, 38.46], [-0.73, 5.8, 38.46], [6.83, 0.02, 36.45], [0.17, 2.49, 36.45], [5.94, 3.33, 34.42], [-0.73, 5.79, 34.46], [6.84, 0.01, 32.46], [0.16, 2.47, 32.38], [-0.91, 3.39, 30.36], [-0.72, 5.81, 30.5], [3.06, 0.27, 46.08], [3.45, 2.6, 46.74], [2.51, 3.33, 44.6], [2.71, 5.8, 44.49], [3.39, 0.03, 42.47], [3.58, 2.5, 42.52], [2.5, 3.33, 40.48], [2.7, 5.8, 40.48], [3.4, 0.02, 38.46], [3.6, 2.49, 38.46], [2.5, 3.33, 36.45], [2.7, 5.8, 36.45], [3.39, 0.02, 34.44], [3.6, 2.49, 34.41], [2.49, 3.35, 32.39], [2.72, 5.81, 32.45], [1.56, 6.58, 30.44], [3.6, 2.47, 30.33]], "largest_force_eV_per_A": 0.013}, "run_times": ["structure search with the learned potential PET-MAD and D3 (80 atoms): 186 s on 16 vCPUs (AMD EPYC).", "r²SCAN+rVV10 potentials and edges of a bulk crystal in our DFT code, 2 runs (2 to 8 atoms): 4 to 9 s each on 16 vCPUs (AMD EPYC, Intel Xeon).", "HSE06 band edges of a bulk crystal in our DFT code, 2 runs (2 to 8 atoms): 6 to 12 s each on 16 vCPUs (AMD EPYC).", "r²SCAN+rVV10 relaxation of a slab in our DFT code, 3 runs (36 to 80 atoms): 47 to 273 s each on 16 vCPUs (Intel Xeon).", "r²SCAN+rVV10 single point of a slab in our DFT code, 3 runs (36 to 80 atoms): 42 to 271 s each on 16 vCPUs (AMD EPYC, Intel Xeon)."]}